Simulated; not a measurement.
{"subject": "Diffusion of As in place of Si, with one Si vacancy, along the Σ11 (113)[1-10] symmetric tilt boundary of NiSi2 (fluorite)", "series": ["Vacancies, alone or with a guest, diffusing along the Σ11 (113)[1-10] symmetric tilt boundary of NiSi2 (fluorite), in which the moving element changes", "Diffusion of As in place of Si, with one Si vacancy, along grain boundaries of NiSi2 (fluorite), in which the boundary changes"], "method": "Plane-wave PAW r²SCAN, at a cutoff of 480 eV, with no spin–orbit coupling, zero-point energy, tunnelling or entropy. The periodic cell has 126 sites and one defect, 8.5 Å from its images. Its size is fixed, as are the atoms at its second boundary, 11.7 Å away. The perfect crystal's cell has 96 sites, and meshes that are about as dense. A learned potential proposed the defect's forms and the hops between them, some of several atoms at once, within about 4.5 Å of the boundary. An optimiser of ours then relaxed on r²SCAN's forces the forms that might be lowest, and the forms and saddles of the lowest routes, aiming at 0.03 eV/Å, on 5 k-points and with a Gaussian smearing of 0.25 eV. Those runs had no spin. It passed by those of the host's hops that the potential, corrected by the case's DFT results, put about 0.3 eV or more under their route's top. For some lesser hop it found only a path that stays under the route's top, and no saddle. Hops in which atoms pass from site to site in a ring round the cell, or that take an antisite about half its width from the rest of the defect, were left out. Each relaxed hop was traced from end to end, in steps that move no atom by more than about 1 Å, so a short one may have no points but its ends and its top. No frequencies were calculated. Each energy is a single point on 35 k-points, with a search for lower electronic states, extrapolated from a smearing of 0.15 eV. There the program solves a few k-points and interpolates to the rest, and the search's trials take a coarser mesh. The other methods are such single points on r²SCAN's deciding structures, on 35 k-points, scaled to their own volume of NiSi2: PBEsol (360 eV, lengths × 1.0007) and RPBE (360 eV, lengths × 1.0174). Lengths, charges and moments are r²SCAN's. A route is a chain of hops that carries As on without end, at least partly along the named direction, and its migration barrier is its highest point over that defect's lowest form. A guest and its vacancy or extra atom travel together, within about half the cell's width, so routes on which they part are left out. Of the host's atoms only Si was sent from site to site, so forms and routes with antisites weren't sought, though any that turned up count. They could raise or lower the barrier. Each migration barrier counts from the lowest state in its own cell, so where the boundary binds the mover it can have a higher one than the crystal and still carry more.", "known_errors": "In random cases without a gap, a second search, twice as hard and on another potential, changed the easiest direction's value by 0.03 eV on average (2% of the mean value), and by over 0.1 eV in 4 of 32, and the other direction's by 0.02 eV on average (1% of the mean value), and by over 0.1 eV in 3 of 32. In tests, mostly of metals' grain boundaries, a new search in a cell of about twice the area changed the easiest direction's value by 0.15 eV on average (8% of the mean value), and by over 0.1 eV in 7 of 12, and the other direction's by 0.13 eV on average (6% of the mean value), and by over 0.1 eV in 3 of 11. One ordered boundary or interface at 0 K isn't a real one, which is more disordered and has many routes. ", "lab_check": "Too few measurements could be compared to pass or fail our migration barriers in conducting compounds. The mean error of r²SCAN was 1.56 eV for 3 loosely measured activation energies of guests in films of TiN (205% of their size, with all of ours too high). Such measurements disagree widely, and a film may have open gaps between its grains.", "clean_boundary": {"method": "r²SCAN", "crystal": "fluorite", "sigma": 11, "disorientation_deg": 50.48, "energy_J_m2": 0.734, "excess_volume_A": 0.31, "work_of_separation_J_m2": 2.15, "roomiest_hole_radius_A": 2.31, "roomiest_hole_radius_in_the_bulk_A": 2.33, "repeat_in_coincidence_cells": 1, "found_by": "A search of 2,707 trials on interatomic potentials, ranked by the learned PET-MAD, varied the grains' slide, the boundary's number of atoms and its repeat, at the crystal's composition. r²SCAN relaxed the lowest candidates, and this is the lowest of those that ended soundly, or the simplest that ties with it.", "parted_faces": "That work of separation is to the faces that its cut leaves. "}, "in_the_perfect_crystal": [{"defect": "As in place of Si, with one Si vacancy", "searched": {"PET-MAD": {"starts": 97, "forms": 5, "paths": 5}, "r²SCAN": {"forms": 2, "paths": 2}}, "forms": [{"form": "A", "As": {"neighbours_A": {"Ni": [2.37, 2.37, 2.45, 2.45], "Si": [2.75, 2.75, 2.75, 2.75, 2.91]}, "next_atom_beyond_those_A": 3.64, "Voronoi_volume_A3": 16.6, "from_the_nearest_Si_site_A": 0.17, "Bader_charge_e": -0.14}, "emptiest_Si_site_before_it_was_emptied": {"neighbours_A": {"Ni": [2.33, 2.33, 2.33, 2.33], "Si": [2.69, 2.69, 2.69, 2.69, 2.69, 2.69]}, "next_atom_beyond_those_A": 3.81, "Voronoi_volume_A3": 14.0}, "nearest_atom_to_that_site_now_A": 2.41, "As_to_that_A": 2.52, "over_the_lowest_form_eV": {"r²SCAN": 0.0}}, {"form": "B", "As": {"neighbours_A": {"Ni": [2.36, 2.41, 2.41, 2.42], "Si": [2.75, 2.75, 2.75, 2.76, 2.76, 2.76]}, "next_atom_beyond_those_A": 3.8, "Voronoi_volume_A3": 15.1, "from_the_nearest_Si_site_A": 0.01, "Bader_charge_e": -0.14}, "emptiest_Si_site_before_it_was_emptied": {"neighbours_A": {"Ni": [2.33, 2.33, 2.33, 2.33], "Si": [2.69, 2.69, 2.69, 2.69, 2.69, 2.69]}, "next_atom_beyond_those_A": 3.81, "Voronoi_volume_A3": 14.0}, "nearest_atom_to_that_site_now_A": 2.41, "As_to_that_A": 3.8, "over_the_lowest_form_eV": {"r²SCAN": 0.36}}], "main_hops": [{"hop": 1, "between_forms": ["A", "A"], "atoms_that_move_A": [["As", 2.36]], "As_at_the_top": {"neighbours_A": {"Ni": [2.25, 2.26]}, "next_atom_beyond_those_A": 2.64, "Voronoi_volume_A3": 17.2, "Bader_charge_e": -0.19}, "top_over_its_two_ends_eV": {"r²SCAN": [1.28, 1.28]}, "top_over_the_lowest_form_eV": {"r²SCAN": 1.28}}, {"hop": 2, "between_forms": ["A", "B"], "atoms_that_move_A": [["Si", 2.51]], "Si_at_the_top": {"neighbours_A": {"Ni": [2.13, 2.14]}, "next_atom_beyond_those_A": 2.77, "Voronoi_volume_A3": 17.5, "Bader_charge_e": 0.65}, "top_over_its_two_ends_eV": {"r²SCAN": [1.48, 1.12]}, "top_over_the_lowest_form_eV": {"r²SCAN": 1.48}}], "lowest_route_in_any_direction": {"hops_in_a_repeat": 6, "repeat_A": 3.8, "highest_hop": 2, "migration_barrier_eV": {"r²SCAN": 1.48, "PBEsol": 1.34, "RPBE": 1.29}}}], "at_the_boundary": [{"defect": "As in place of Si, with one Si vacancy", "searched": {"PET-MAD": {"starts": 538, "forms": 192, "paths": 389}, "r²SCAN": {"forms": 32, "paths": 21, "further_tops_looked_at": 7}}, "forms": [{"form": "A", "As": {"height_A": 0.08, "neighbours_A": {"Ni": [2.41, 2.59, 2.7, 2.74, 2.87], "Si": [2.66, 2.84, 2.91, 2.99, 3.06, 3.08]}, "next_atom_beyond_those_A": 3.21, "Voronoi_volume_A3": 18.0, "from_the_nearest_Si_site_A": 0.72, "Bader_charge_e": -0.04}, "emptiest_Si_site_before_it_was_emptied": {"height_A": 0.0, "neighbours_A": {"Ni": [2.37, 2.37, 2.4], "Si": [2.4, 2.45, 2.66, 2.66]}, "next_atom_beyond_those_A": 3.23, "Voronoi_volume_A3": 14.8}, "nearest_atom_to_that_site_now_A": 1.69, "As_to_that_A": 4.53, "host_atoms_well_off_their_sites": 3, "over_the_lowest_form_eV": {"r²SCAN": 0.0}}, {"form": "B", "As": {"height_A": 0.03, "neighbours_A": {"Ni": [2.3, 2.31, 2.59], "Si": [2.46, 2.58, 2.63]}, "next_atom_beyond_those_A": 3.27, "Voronoi_volume_A3": 17.1, "from_the_nearest_Si_site_A": 1.31, "Bader_charge_e": -0.38}, "emptiest_Si_site_before_it_was_emptied": {"height_A": 0.0, "neighbours_A": {"Ni": [2.37, 2.37, 2.4], "Si": [2.4, 2.45, 2.66, 2.66]}, "next_atom_beyond_those_A": 3.23, "Voronoi_volume_A3": 14.8}, "nearest_atom_to_that_site_now_A": 1.63, "As_to_that_A": 1.63, "over_the_lowest_form_eV": {"r²SCAN": 0.07}}, {"form": "C", "As": {"height_A": 0.0, "neighbours_A": {"Ni": [2.33, 2.33, 2.55], "Si": [2.42, 2.59, 2.68, 2.68]}, "next_atom_beyond_those_A": 3.21, "Voronoi_volume_A3": 16.1, "from_the_nearest_Si_site_A": 0.23, "Bader_charge_e": -0.37}, "emptiest_Si_site_before_it_was_emptied": {"height_A": 0.0, "neighbours_A": {"Ni": [2.29, 2.29, 2.5], "Si": [2.4, 2.45, 2.54, 2.54]}, "next_atom_beyond_those_A": 3.35, "Voronoi_volume_A3": 15.3}, "nearest_atom_to_that_site_now_A": 2.17, "As_to_that_A": 3.6, "over_the_lowest_form_eV": {"r²SCAN": 0.7}}, {"form": "D", "As": {"height_A": 0.03, "neighbours_A": {"Ni": [2.29, 2.3, 2.52], "Si": [2.48, 2.67, 2.73]}, "next_atom_beyond_those_A": 3.11, "Voronoi_volume_A3": 17.1, "from_the_nearest_Si_site_A": 0.19, "Bader_charge_e": -0.32}, "emptiest_Si_site_before_it_was_emptied": {"height_A": 1.33, "neighbours_A": {"Ni": [2.34, 2.35, 2.38, 2.41], "Si": [2.6, 2.66, 2.66, 2.74, 2.76]}, "next_atom_beyond_those_A": 3.23, "Voronoi_volume_A3": 14.8}, "nearest_atom_to_that_site_now_A": 2.12, "As_to_that_A": 4.24, "host_atoms_well_off_their_sites": 3, "over_the_lowest_form_eV": {"r²SCAN": 1.22}}, {"form": "E", "As": {"height_A": 0.61, "neighbours_A": {"Si": [2.25, 2.52], "Ni": [2.4, 2.45]}, "next_atom_beyond_those_A": 2.86, "Voronoi_volume_A3": 17.7, "from_the_nearest_Si_site_A": 1.5, "Bader_charge_e": -0.54}, "emptiest_Si_site_before_it_was_emptied": {"height_A": 0.0, "neighbours_A": {"Ni": [2.29, 2.29, 2.5], "Si": [2.4, 2.45, 2.54, 2.54]}, "next_atom_beyond_those_A": 3.35, "Voronoi_volume_A3": 15.3}, "nearest_atom_to_that_site_now_A": 2.04, "As_to_that_A": 2.52, "host_atoms_well_off_their_sites": 1, "over_the_lowest_form_eV": {"r²SCAN": 1.32}}, {"form": "F", "As": {"height_A": 1.34, "neighbours_A": {"Ni": [2.37, 2.37, 2.42, 2.5], "Si": [2.68, 2.75, 2.81, 2.82]}, "next_atom_beyond_those_A": 3.36, "Voronoi_volume_A3": 16.8, "from_the_nearest_Si_site_A": 0.18, "Bader_charge_e": -0.21}, "emptiest_Si_site_before_it_was_emptied": {"height_A": 2.09, "neighbours_A": {"Ni": [2.33, 2.34, 2.36, 2.38], "Si": [2.54, 2.6, 2.71, 2.74, 2.76, 2.85]}, "next_atom_beyond_those_A": 3.77, "Voronoi_volume_A3": 14.1}, "nearest_atom_to_that_site_now_A": 2.32, "As_to_that_A": 2.57, "over_the_lowest_form_eV": {"r²SCAN": 1.38}}, {"form": "G", "As": {"height_A": 0.03, "neighbours_A": {"Ni": [2.28, 2.28, 2.56], "Si": [2.42, 2.65, 2.67]}, "next_atom_beyond_those_A": 3.03, "Voronoi_volume_A3": 16.9, "from_the_nearest_Si_site_A": 0.17, "Bader_charge_e": -0.38}, "emptiest_Si_site_before_it_was_emptied": {"height_A": 2.09, "neighbours_A": {"Ni": [2.33, 2.34, 2.36, 2.38], "Si": [2.54, 2.6, 2.71, 2.74, 2.76, 2.85]}, "next_atom_beyond_those_A": 3.77, "Voronoi_volume_A3": 14.1}, "nearest_atom_to_that_site_now_A": 2.26, "As_to_that_A": 5.02, "host_atoms_well_off_their_sites": 3, "over_the_lowest_form_eV": {"r²SCAN": 1.56}}, {"form": "H", "As": {"height_A": 2.03, "neighbours_A": {"Ni": [2.36, 2.39, 2.44, 2.45], "Si": [2.56, 2.67, 2.81, 2.81, 3.01]}, "next_atom_beyond_those_A": 3.69, "Voronoi_volume_A3": 16.3, "from_the_nearest_Si_site_A": 0.13, "Bader_charge_e": -0.22}, "emptiest_Si_site_before_it_was_emptied": {"height_A": 1.33, "neighbours_A": {"Ni": [2.34, 2.35, 2.38, 2.41], "Si": [2.6, 2.66, 2.66, 2.74, 2.76]}, "next_atom_beyond_those_A": 3.23, "Voronoi_volume_A3": 14.8}, "nearest_atom_to_that_site_now_A": 2.41, "As_to_that_A": 2.62, "over_the_lowest_form_eV": {"r²SCAN": 1.7}}], "main_hops": [{"hop": 1, "between_forms": ["one that isn't listed", "one that isn't listed"], "atoms_that_move_A": [["As", 2.35], ["Si", 1.25]], "As_at_the_top": {"height_A": 0.3, "neighbours_A": {"Ni": [2.37, 2.38, 2.65], "Si": [2.44, 2.49, 2.63]}, "next_atom_beyond_those_A": 3.05, "Voronoi_volume_A3": 16.9, "Bader_charge_e": -0.26}, "top_over_the_lowest_form_eV": {"r²SCAN": 1.57}}, {"hop": 2, "between_forms": ["one that isn't listed", "one that isn't listed"], "atoms_that_move_A": [["As", 2.35], ["Si", 1.25]], "As_at_the_top": {"height_A": 0.31, "neighbours_A": {"Ni": [2.37, 2.38, 2.66], "Si": [2.44, 2.49, 2.63]}, "next_atom_beyond_those_A": 3.04, "Voronoi_volume_A3": 16.9, "Bader_charge_e": -0.25}, "top_over_the_lowest_form_eV": {"r²SCAN": 1.58}}, {"hop": 3, "between_forms": ["E", "C"], "atoms_that_move_A": [["As", 1.32], ["Si", 1.3]], "As_at_the_top": {"height_A": 0.35, "neighbours_A": {"Si": [2.26], "Ni": [2.33]}, "next_atom_beyond_those_A": 2.73, "Voronoi_volume_A3": 17.3, "Bader_charge_e": -0.42}, "top_over_its_two_ends_eV": {"r²SCAN": [0.3, 0.91]}, "top_over_the_lowest_form_eV": {"r²SCAN": 1.61}}, {"hop": 4, "between_forms": ["F", "H"], "atoms_that_move_A": [["As", 2.45]], "As_at_the_top": {"height_A": 1.27, "neighbours_A": {"Ni": [2.23, 2.33], "Si": [2.34]}, "next_atom_beyond_those_A": 2.89, "Voronoi_volume_A3": 18.7}, "top_over_its_two_ends_eV": {"r²SCAN": [0.93, 0.62]}, "top_over_the_lowest_form_eV": {"r²SCAN": 2.32}}, {"hop": 5, "between_forms": ["one that isn't listed", "F"], "atoms_that_move_A": [["Si", 2.45]], "Si_at_the_top": {"height_A": 1.39, "neighbours_A": {"Ni": [2.27, 2.27, 2.49], "Si": [2.54, 2.66, 2.83]}, "next_atom_beyond_those_A": 2.9, "Voronoi_volume_A3": 17.3, "Bader_charge_e": 0.4}, "top_over_the_lowest_form_eV": {"r²SCAN": 2.33}}, {"hop": 6, "between_forms": ["D", "G"], "atoms_that_move_A": [["Si", 2.43]], "Si_at_the_top": {"height_A": 1.81, "neighbours_A": {"Ni": [2.13, 2.17]}, "next_atom_beyond_those_A": 2.65, "Voronoi_volume_A3": 17.9, "Bader_charge_e": 0.63}, "top_over_its_two_ends_eV": {"r²SCAN": [1.16, 0.83]}, "top_over_the_lowest_form_eV": {"r²SCAN": 2.39}}], "lowest_route_along_[1-10]": {"highest_hop": 3, "migration_barrier_eV": {"r²SCAN": 1.61, "PBEsol": 1.54, "RPBE": 1.46}}, "lowest_route_along_[33-2]": {"hops_in_a_repeat": 20, "repeat_A": {"[1-10]": 1.9, "[33-2]": 6.32}, "highest_hop": 6, "migration_barrier_eV": {"r²SCAN": 2.39, "PBEsol": 2.19, "RPBE": 2.18}}}], "result": {"in the perfect crystal": {"migration_barrier_eV": {"r²SCAN": 1.48, "PBEsol": 1.34, "RPBE": 1.29}}, "along [1-10]": {"migration_barrier_eV": {"r²SCAN": 1.61, "PBEsol": 1.54, "RPBE": 1.46}}, "along [33-2]": {"migration_barrier_eV": {"r²SCAN": 2.39, "PBEsol": 2.19, "RPBE": 2.18}}, "segregation_energy_eV_negative_if_bound": {"r²SCAN": -0.8, "PBEsol": -0.9, "RPBE": -0.94}, "easiest_top_over_the_lowest_state_in_the_perfect_crystal_eV": {"r²SCAN": 0.81, "PBEsol": 0.64, "RPBE": 0.52}, "easiest_direction_less_the_perfect_crystal_eV": {"r²SCAN": 0.13, "PBEsol": 0.21, "RPBE": 0.17}, "agreement": "The methods agree on the sign. In r²SCAN, PBEsol and RPBE the migration barrier is higher along the boundary. They span 0.08 eV, or 38% of the largest.", "with_the_segregation_energy_counted": {"about": "That difference plus the segregation energy is the change in the activation energy of the flux that this defect carries, while it's dilute and in equilibrium with the perfect crystal. A strongly bound one soon fills its sites, and then gains less. Another defect may carry more.", "easiest_direction_less_the_perfect_crystal_eV": {"r²SCAN": -0.68, "PBEsol": -0.7, "RPBE": -0.77}, "agreement": "The methods agree on the sign. In r²SCAN, PBEsol and RPBE that flux has a lower activation energy along the boundary. They span 0.09 eV, or 12% of the largest."}, "log10_rates": {"about": "The common logarithm of (kT/h) exp(−E/kT), per second, with that migration barrier as E. The prefactor is assumed, and entropies and correlation are left out, so it may be off by a few powers of ten. It's for a defect that is already there.", "at_100_C": {"easiest direction": {"r²SCAN": -8.9, "PBEsol": -7.9, "RPBE": -6.8, "spread": 2.1}, "perfect crystal": {"r²SCAN": -7.1, "PBEsol": -5.2, "RPBE": -4.5, "spread": 2.6}}, "at_400_C": {"easiest direction": {"r²SCAN": 1.1, "PBEsol": 1.6, "RPBE": 2.2, "spread": 1.1}, "perfect crystal": {"r²SCAN": 2.1, "PBEsol": 3.1, "RPBE": 3.5, "spread": 1.4}}}}, "structures": {"of": "As in place of Si, with one Si vacancy, at the boundary, relaxed in r²SCAN", "cell_A": [[5.7128, -6.3158, 0.0], [5.7128, 6.3158, 0.0], [0.0, 0.0, 23.3645]], "boundary_at_z_A": 11.68, "symbols": "Ni Ni Ni Ni Ni Ni Ni Ni Ni Si Si Si Si Si Si Si Si Si Si Si Si Ni Ni Ni Ni Ni Ni Ni Ni Ni Ni Ni Ni Ni Ni Ni Ni Ni Ni Ni Ni Ni Ni Ni Ni Ni Ni Ni Ni Ni Ni Ni Ni Ni Si Si Si Si Si Si Si Si Si Si Si Si Si Si Si Si Si Si Si Si Si Si Si Si Si Si Si Si Si Si Si Si Si Si Si Si Si Si Si Si Si Si Si Si Si Si Si Si Si Si Si Si Si Si Si Si Si Si Si Si Si Si Si Si Si Si Si Si Si Si As", "lowest_form_A": [[1.74, 0.5, 0.0], [1.96, 3.96, 1.94], [1.96, 3.96, 21.42], [5.55, 0.5, 0.0], [5.77, 3.96, 1.94], [5.77, 3.96, 21.42], [9.36, 0.5, 0.0], [9.58, 3.96, 1.94], [9.58, 3.96, 21.42], [1.29, 2.95, 0.0], [3.23, 4.45, 0.0], [5.58, 6.23, 1.33], [5.58, 6.23, 22.03], [5.1, 2.95, 0.0], [7.04, 4.45, 0.0], [9.38, 6.23, 1.33], [9.38, 6.23, 22.03], [8.91, 2.95, 0.0], [10.85, 4.45, 0.0], [13.19, 6.23, 1.33], [13.19, 6.23, 22.03], [3.79, 1.08, 3.35], [3.81, 4.6, 5.14], [1.89, 1.71, 6.53], [1.9, 5.26, 8.33], [3.74, 2.37, 9.77], [3.8, 5.88, 11.68], [3.76, 2.37, 13.61], [1.9, 5.26, 15.03], [1.9, 1.71, 16.84], [3.81, 4.6, 18.22], [3.79, 1.08, 20.02], [7.6, 1.09, 3.36], [7.61, 4.6, 5.15], [5.69, 1.72, 6.57], [5.69, 5.2, 8.34], [7.62, 2.37, 9.79], [7.52, 5.8, 11.68], [7.63, 2.37, 13.57], [5.7, 5.2, 15.03], [5.7, 1.71, 16.8], [7.62, 4.6, 18.22], [7.6, 1.09, 20.0], [11.4, 1.08, 3.35], [11.42, 4.6, 5.15], [9.51, 1.72, 6.56], [9.51, 5.22, 8.33], [11.51, 2.34, 9.68], [11.37, 5.59, 11.68], [11.52, 2.35, 13.67], [9.51, 5.22, 15.03], [9.51, 1.72, 16.81], [11.43, 4.6, 18.22], [11.4, 1.08, 20.02], [1.86, 1.62, 2.09], [3.84, 3.44, 3.07], [1.9, 5.13, 3.86], [1.89, 0.53, 4.57], [3.8, 2.29, 5.36], [1.9, 4.04, 6.32], [3.8, 5.78, 7.12], [3.78, 1.18, 7.85], [1.93, 2.92, 8.57], [3.77, 4.71, 9.64], [-0.06, 0.12, 10.35], [4.47, 3.37, 11.69], [-0.06, 0.12, 13.02], [3.77, 4.71, 13.72], [1.93, 2.92, 14.79], [3.79, 1.18, 15.52], [3.81, 5.78, 16.24], [1.91, 4.04, 17.04], [3.8, 2.28, 18.0], [1.89, 0.53, 18.8], [1.9, 5.13, 19.5], [3.84, 3.44, 20.3], [1.86, 1.62, 21.27], [5.68, 1.62, 2.09], [7.64, 3.44, 3.07], [5.71, 5.13, 3.87], [5.7, 0.54, 4.59], [7.6, 2.29, 5.38], [5.71, 4.02, 6.34], [7.6, 5.77, 7.13], [7.6, 1.21, 7.85], [5.69, 2.86, 8.68], [7.62, 4.72, 9.62], [3.83, 0.08, 10.41], [6.87, 3.46, 11.68], [3.83, 0.09, 12.96], [7.62, 4.72, 13.74], [5.7, 2.87, 14.7], [7.61, 1.2, 15.51], [7.61, 5.77, 16.24], [5.71, 4.02, 17.02], [7.6, 2.29, 17.99], [5.7, 0.53, 18.78], [5.71, 5.13, 19.5], [7.64, 3.44, 20.3], [5.68, 1.62, 21.27], [9.48, 1.62, 2.09], [11.45, 3.44, 3.07], [9.51, 5.13, 3.87], [9.51, 0.54, 4.58], [11.41, 2.29, 5.36], [9.52, 4.03, 6.34], [11.41, 5.78, 7.13], [11.42, 1.16, 7.8], [9.53, 2.87, 8.66], [11.41, 4.66, 9.58], [7.51, 0.06, 10.4], [8.93, 1.88, 11.68], [10.91, 3.26, 11.68], [7.51, 0.06, 12.96], [11.42, 4.66, 13.78], [9.54, 2.87, 14.7], [11.43, 1.16, 15.56], [11.42, 5.78, 16.24], [9.52, 4.03, 17.02], [11.41, 2.29, 18.01], [9.51, 0.54, 18.78], [9.52, 5.13, 19.49], [11.45, 3.44, 20.3], [9.48, 1.62, 21.27], [1.76, 1.89, 11.6]], "top_of_the_easiest_route_A": [[1.74, 0.5, 0.0], [1.96, 3.96, 1.94], [1.96, 3.96, 21.42], [5.55, 0.5, 0.0], [5.77, 3.96, 1.94], [5.77, 3.96, 21.42], [9.36, 0.5, 0.0], [9.58, 3.96, 1.94], [9.58, 3.96, 21.42], [1.29, 2.95, 0.0], [3.23, 4.45, 0.0], [5.58, 6.23, 1.33], [5.58, 6.23, 22.03], [5.1, 2.95, 0.0], [7.04, 4.45, 0.0], [9.38, 6.23, 1.33], [9.38, 6.23, 22.03], [8.91, 2.95, 0.0], [10.85, 4.45, 0.0], [13.19, 6.23, 1.33], [13.19, 6.23, 22.03], [3.8, 1.07, 3.35], [3.84, 4.58, 5.15], [1.95, 1.7, 6.6], [1.96, 5.15, 8.35], [3.97, 2.24, 9.81], [3.86, 6.02, 11.7], [3.8, 2.39, 13.53], [1.87, 5.23, 15.04], [1.86, 1.75, 16.81], [3.79, 4.62, 18.22], [3.76, 1.09, 20.02], [7.62, 1.08, 3.36], [7.64, 4.58, 5.16], [5.73, 1.68, 6.53], [5.74, 5.22, 8.35], [7.59, 2.31, 9.66], [7.7, 5.66, 11.66], [7.41, 2.37, 13.65], [5.67, 5.26, 15.05], [5.63, 1.74, 16.8], [7.59, 4.61, 18.23], [7.57, 1.09, 20.0], [11.43, 1.08, 3.37], [11.45, 4.57, 5.15], [9.55, 1.69, 6.57], [9.57, 5.16, 8.35], [11.53, 2.29, 9.82], [11.5, 5.93, 11.72], [11.36, 2.39, 13.62], [9.44, 5.26, 15.06], [9.46, 1.74, 16.79], [11.4, 4.61, 18.22], [11.38, 1.1, 20.0], [1.87, 1.62, 2.09], [3.84, 3.43, 3.07], [1.92, 5.12, 3.87], [1.91, 0.52, 4.6], [3.82, 2.27, 5.36], [1.94, 4.0, 6.33], [3.84, 5.74, 7.16], [3.89, 1.13, 7.84], [2.03, 2.86, 8.67], [3.84, 4.62, 9.76], [0.04, -0.02, 10.4], [2.1, 1.46, 10.86], [0.04, 0.08, 13.02], [3.78, 4.72, 13.66], [1.88, 2.91, 14.73], [3.74, 1.22, 15.48], [3.76, 5.79, 16.22], [1.88, 4.05, 17.04], [3.75, 2.31, 18.01], [1.87, 0.54, 18.78], [1.88, 5.14, 19.5], [3.83, 3.45, 20.3], [1.84, 1.62, 21.27], [5.68, 1.62, 2.1], [7.65, 3.43, 3.07], [5.73, 5.12, 3.87], [5.72, 0.51, 4.57], [7.64, 2.27, 5.37], [5.74, 4.01, 6.33], [7.66, 5.75, 7.14], [7.63, 1.11, 7.8], [5.74, 2.89, 8.59], [7.63, 4.59, 9.57], [3.97, -0.07, 10.38], [5.59, 1.92, 11.97], [7.96, 3.25, 11.67], [3.82, 0.08, 12.99], [7.57, 4.67, 13.78], [5.59, 2.96, 14.74], [7.55, 1.18, 15.54], [7.56, 5.8, 16.26], [5.68, 4.05, 17.04], [7.56, 2.3, 17.99], [5.67, 0.55, 18.78], [5.69, 5.14, 19.5], [7.64, 3.44, 20.3], [5.66, 1.63, 21.27], [9.5, 1.62, 2.1], [11.46, 3.43, 3.07], [9.54, 5.11, 3.88], [9.53, 0.52, 4.59], [11.45, 2.26, 5.39], [9.55, 3.99, 6.35], [11.47, 5.72, 7.15], [11.45, 1.16, 7.84], [9.59, 2.83, 8.7], [11.53, 4.62, 9.69], [7.69, 0.1, 10.38], [10.05, 2.01, 11.68], [7.66, 0.16, 13.0], [11.35, 4.74, 13.8], [9.43, 2.9, 14.68], [11.38, 1.21, 15.53], [11.38, 5.78, 16.24], [9.49, 4.04, 17.03], [11.37, 2.3, 17.99], [9.48, 0.55, 18.77], [9.5, 5.14, 19.5], [11.45, 3.44, 20.3], [9.46, 1.63, 21.27], [1.39, 3.26, 12.03]]}, "run_times": ["search for forms and paths on the learned potential PET-MAD (125 atoms): 5,223 s on 16 vCPUs (AMD EPYC).", "r²SCAN relaxations of forms, paths and saddles in the DFT code, 15 runs (125 atoms): 10 to 215 s each on one H100.", "force constants on the learned potential PET-MAD, from which DFT's optimiser starts, 14 runs (125 atoms): 43 to 369 s each on 8 vCPUs (AMD EPYC, Intel Xeon).", "search for forms and paths on the learned potential PET-MAD, 11 runs (95 to 125 atoms): 3 to 600 s each on 8 vCPUs (AMD EPYC, Intel Xeon).", "r²SCAN single point, with a search for lower electronic states, in the DFT code, 14 runs (125 atoms): 31 to 51 s each on one H100.", "PBEsol stresses of the perfect crystal, for its lattice, in the DFT code (3 atoms): 6 s on 16 vCPUs (AMD EPYC).", "PBEsol single point, with a search for lower electronic states, in the DFT code, 9 runs (95 to 126 atoms): 212 to 462 s each on 8 vCPUs (AMD EPYC, AMD EPYC 9755, Intel Xeon).", "RPBE stresses of the perfect crystal, for its lattice, in the DFT code (3 atoms): 6 s on 16 vCPUs (AMD EPYC).", "RPBE single point, with a search for lower electronic states, in the DFT code, 9 runs (95 to 126 atoms): 197 to 490 s each on 8 vCPUs (AMD EPYC, AMD EPYC 9755).", "r²SCAN single point, with a search for lower electronic states, in the DFT code (126 atoms): 26 s on one H200.", "r²SCAN relaxations of forms, paths and saddles in the DFT code, 3 runs (95 atoms): 213 to 532 s each on 8 vCPUs (AMD EPYC 9755, Intel Xeon Platinum 8488C).", "r²SCAN single point, with a search for lower electronic states, in the DFT code, 5 runs (95 to 96 atoms): 460 to 917 s each on 8 vCPUs (AMD EPYC, AMD EPYC 9755, Intel Xeon)."]}